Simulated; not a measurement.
{"material": "Pa-3 SrN₂O₆(100) on Cmcm InPO₄(011)", "family": "junctions of semiconductors and insulators", "design": {"substrate": "InPO4", "film": "SrN2O6", "fit": 1}, "method": "One abrupt interface between two stoichiometric slabs in vacuum, at 0 K, with the film strained to the substrate. Indices are on the axes of each space group's standard setting. Each crystal was relaxed beforehand in r²SCAN+rVV10 in VASP. The learned potential PET-MAD ranked its faces and endings, and with D3 chose the arrangement, and but for magnetic metals and some other magnets set the film's thinning and inner displacements and each slab's far face, which DFT holds as they are. r²SCAN+rVV10 in our DFT code (PAW, 480 eV, dipole correction) relaxed up to 6 Å on each side of the interface, and the same atoms of each slab alone, for up to three pairs of endings. The values are those of the pair with the highest work of separation less the cost of its two cuts, which is the potential's less what the bare slabs gain in DFT. Band edges are those of the unstrained bulk crystals in HSE06, plus any spin–orbit shift from r²SCAN in VASP, lined up by the atoms' potentials in each slab's middle, and followed to the interface along any field there.", "check_against_measurements": {"summary": "The valence offsets were compared with published measurements on 103 pairs, whatever face was measured, and the conduction offsets on 40, many of them derived from measured gaps. They were 0.91 and 0.93 eV off (root mean square). Half of the valence offsets were within 0.38 eV, but 19 missed by over 1 eV, and the worst by 3.9 eV. Sorted afterwards, those with a face that is said to be made neutral by a partly filled plane, or with a warning of a field, did no better than predicting no change, and those with a gap of over 6 eV were about 1.2 eV off. The work and the dipole are unchecked. About a fifth of the library was added after this comparison: most of its magnets, ordered alloys and semimetals, every crystal of over 24 atoms, and those with Pr, Nd or a noble gas.", "properties": {"valence offset": {"bar": "missed, with a mean error in a change of 0.92 eV, against a bar of 0.35 and 1.76 for predicting no change", "least_change_taken_as_resolved": "0.95 eV"}, "conduction offset": {"bar": "missed, with a mean error in a change of 0.70 eV, against a bar of 0.35 and 1.42 for predicting no change", "least_change_taken_as_resolved": "0.95 eV"}}}, "warnings": ["Only those faces of SrN₂O₆ that have small cells were tried, so it may have one of lower energy.", "Nothing tests how far the two crystals would react in time, or whether this interface could be grown. Other faces, endings or oxygen contents can give very different values."], "caution": "Some of these results are doubtful; see the notes after them.", "substrate": {"formula": "InPO4", "space_group": "Cmcm", "lattice_lengths_A": [5.329, 7.944, 6.783], "face": "(011)", "cells_in_the_ending": 1, "outer_planes_before_relaxing": "O₄, P at 0.6 Å, In₂ at 1.1 Å, P at 1.7 Å", "on_the_relaxed_bare_face": "each element's outermost atom lies at a depth of 0.0 Å for O, 0.6 Å for P and 1.0 Å for In", "hse06_gap_eV": 4.53, "r2scan_rvv10_gap_without_spin_orbit_coupling_eV": 3.34, "spin_orbit_coupling_included": true, "bare_ionisation_energy_eV": 9.04, "bare_electron_affinity_eV": 4.51}, "film": {"formula": "SrN2O6", "space_group": "Pa-3", "lattice_lengths_A": [7.684, 7.684, 7.684], "face": "(100)", "cells_in_the_ending": 1, "outer_planes_before_relaxing": "O₄, N₂ at 0.5 Å, Sr₂O₂ at 1.7 Å, O₂ at 1.9 Å", "on_the_relaxed_bare_face": "each element's outermost atom lies at a depth of 0.0 Å for O, 0.6 Å for N and 2.0 Å for Sr", "note": "The lattice lengths are the unstrained crystal's, and the bare levels the strained film's.", "hse06_gap_eV": 5.78, "r2scan_rvv10_gap_without_spin_orbit_coupling_eV": 4.31, "spin_orbit_coupling_included": true, "bare_ionisation_energy_eV": 9.73, "bare_electron_affinity_eV": 3.95}, "fit": "2 cells of SrN₂O₆(100) on 2 of InPO₄(011), with [01-1] along [01-1], in 111.3 Å² and 348 atoms; the film is strained by −1.9% and −3.9% in the plane and +4.6% along its normal", "values": {"valence_offset_eV": -0.75, "conduction_offset_eV": 0.5, "work_of_separation_J_per_m2": 0.88, "shortest_distance_across_A": 2.22, "interface_dipole_eV": -0.05, "alignment": "straddling (type I), with the lower conduction edge in InPO₄ and the higher valence edge in InPO₄"}, "standard_errors": {}, "definitions": {"valence_offset_eV": "The film's valence edge less the substrate's.", "conduction_offset_eV": "The film's conduction edge less the substrate's.", "work_of_separation_J_per_m2": "The energy to part the interface into two relaxed slabs, with the film still strained.", "shortest_distance_across_A": "The shortest distance between an atom of the substrate and one of the film.", "interface_dipole_eV": "How far joining raises the film's levels against the substrate's, from where a common vacuum level puts them."}, "search": ["the learned potential PET-MAD, with D3's dispersion, relaxed 32 placings, and has a work of separation of 0.81 J/m² for this one", "InPO₄ ends, before relaxing and in one cell of its face, in O₄, P at 0.6 Å, In₂ at 1.1 Å, P at 1.7 Å", "SrN₂O₆ ends, before relaxing and in one cell of its face, in O₄, N₂ at 0.5 Å, Sr₂O₂ at 1.7 Å, O₂ at 1.9 Å"], "other_endings": [], "bonding": "shortest distance across 2.22 Å (O–In, the film's atom first); contacts within 1.17 times their covalent radii and 0.7 Å of both atoms' shortest: O–In 5.4 per nm² at 2.22–2.38 Å, Sr–O 5.4 per nm² at 2.40–2.78 Å, Sr–P 1.8 per nm² at 3.17–3.22 Å", "structure": {"cell_A": [[0.0, 10.446, 0.0], [-10.658, 0.0, 0.0], [0.0, 0.0, 51.84]], "symbols": "O O O O P In In P O O O O O O O O P In In P O O O O O O O O P In In P O O O O O O O O P In In P O O O O O O O O P In In P O O O O O O O O P In In P O O O O O O O O P In In P O O O O O O O O P In In P O O O O O O O O P In In P O O O O O O O O P In In P O O O O O O O O P In In P O O O O O O O O P In In P O O O O O O O O P In In P O O O O O O O O P In In P O O O O O O O O N N O O Sr Sr O O N N O O O O O O O O N N O O Sr Sr O O N N O O O O O O O O N N O O Sr Sr O O N N O O O O O O O O N N O O Sr Sr O O N N O O O O O O O O N N O O Sr Sr O O N N O O O O O O O O N N O O Sr Sr O O N N O O O O O O O O N N O O Sr Sr O O N N O O O O O O O O N N O O Sr Sr O O N N O O O O O O O O N N O O Sr Sr O O N N O O O O O O O O N N O O Sr Sr O O N N O O O O", "substrate_atoms": 168, "positions_from_the_learned_potential_A": [[-4.07, 1.24, 6.91], [-1.26, 1.23, 6.9], [-5.32, 9.51, 6.97], [-5.33, 4.18, 6.75], [-5.33, 0.57, 7.45], [-2.66, 2.31, 7.96], [-5.33, 7.88, 8.13], [-5.33, 4.44, 8.19], [-5.33, 0.65, 8.99], [-5.33, 5.96, 8.62], [-1.29, 3.84, 8.92], [-4.03, 3.84, 8.91], [-1.4, 8.65, 9.53], [-3.93, 8.66, 9.53], [-2.67, 6.53, 9.58], [-2.67, 1.14, 9.69], [-2.66, 7.94, 10.11], [-5.33, 9.95, 10.67], [-2.66, 4.65, 10.48], [-2.66, 1.43, 11.16], [-2.67, 8.18, 11.59], [-2.67, 2.89, 11.57], [-3.93, 0.75, 11.79], [-1.4, 0.75, 11.78], [-4.05, 5.57, 12.03], [-1.28, 5.57, 12.03], [-5.33, 3.45, 12.18], [-5.33, 8.59, 12.25], [-5.33, 4.89, 12.64], [-2.66, 6.86, 13.19], [-5.33, 1.64, 13.19], [-5.33, 8.83, 13.74], [-5.33, 5.13, 14.14], [-5.33, 10.27, 14.21], [-1.27, 8.14, 14.33], [-4.06, 8.14, 14.33], [-1.39, 2.56, 14.63], [-3.94, 2.56, 14.63], [-2.66, 0.43, 14.75], [-2.66, 5.57, 14.83], [-2.66, 1.87, 15.22], [-5.33, 3.84, 15.77], [-2.66, 9.06, 15.77], [-2.66, 5.81, 16.32], [-2.66, 2.11, 16.72], [-2.66, 7.25, 16.79], [-3.94, 5.12, 16.91], [-1.39, 5.12, 16.91], [-4.06, 9.98, 17.21], [-1.27, 9.98, 17.21], [-5.33, 7.86, 17.33], [-5.33, 2.55, 17.4], [-5.33, 9.29, 17.8], [-2.66, 0.82, 18.35], [-5.33, 6.04, 18.35], [-5.33, 2.79, 18.9], [-5.33, 9.55, 19.3], [-5.33, 4.23, 19.37], [-1.27, 2.09, 19.5], [-4.05, 2.1, 19.49], [-1.4, 6.93, 19.78], [-3.93, 6.93, 19.77], [-2.65, 4.79, 19.95], [-2.66, 9.95, 19.97], [-2.66, 6.23, 20.39], [-5.31, 8.22, 20.87], [-2.64, 3.01, 21.0], [-2.63, 10.18, 21.46], [-2.69, 6.47, 21.88], [-2.65, 1.17, 21.95], [-3.89, 9.45, 22.06], [-1.36, 9.49, 22.05], [-4.02, 3.89, 22.5], [-1.29, 3.81, 22.61], [-5.31, 1.76, 22.51], [-5.46, 7.0, 22.48], [-5.29, 3.17, 23.11], [-2.69, 5.25, 23.61], [-5.31, 10.37, 23.43], [-5.36, 7.13, 23.98], [-5.19, 3.22, 24.6], [-5.46, 8.59, 24.53], [-1.22, 6.35, 24.62], [-4.06, 6.52, 24.5], [-9.4, 1.24, 6.91], [-6.59, 1.23, 6.9], [-10.65, 9.51, 6.97], [-0.0, 4.18, 6.75], [-10.66, 0.57, 7.45], [-7.99, 2.31, 7.96], [-10.65, 7.88, 8.13], [-10.66, 4.44, 8.19], [-0.0, 0.65, 8.99], [-0.0, 5.96, 8.62], [-6.62, 3.84, 8.92], [-9.36, 3.84, 8.91], [-6.73, 8.65, 9.53], [-9.26, 8.66, 9.53], [-8.0, 6.53, 9.58], [-8.0, 1.14, 9.69], [-7.99, 7.94, 10.11], [-10.66, 9.95, 10.67], [-7.99, 4.65, 10.48], [-7.99, 1.43, 11.16], [-7.99, 8.18, 11.59], [-8.0, 2.89, 11.57], [-9.26, 0.75, 11.79], [-6.73, 0.75, 11.78], [-9.38, 5.57, 12.03], [-6.61, 5.57, 12.03], [-0.0, 3.45, 12.18], [0.0, 8.59, 12.25], [0.0, 4.89, 12.64], [-7.99, 6.86, 13.19], [0.0, 1.64, 13.19], [0.0, 8.83, 13.74], [0.0, 5.13, 14.14], [0.0, 10.27, 14.21], [-6.6, 8.14, 14.33], [-9.39, 8.14, 14.33], [-6.72, 2.56, 14.63], [-9.27, 2.56, 14.63], [-7.99, 0.43, 14.75], [-7.99, 5.57, 14.83], [-7.99, 1.87, 15.22], [0.0, 3.84, 15.77], [-7.99, 9.06, 15.77], [-7.99, 5.81, 16.32], [-7.99, 2.11, 16.72], [-7.99, 7.25, 16.79], [-9.27, 5.12, 16.91], [-6.72, 5.12, 16.91], [-9.39, 9.98, 17.21], [-6.6, 9.98, 17.21], [0.0, 7.86, 17.33], [0.0, 2.55, 17.4], [0.0, 9.29, 17.8], [-7.99, 0.82, 18.35], [0.0, 6.04, 18.35], [0.0, 2.79, 18.9], [-0.0, 9.54, 19.3], [-10.66, 4.23, 19.37], [-6.61, 2.1, 19.49], [-9.38, 2.11, 19.5], [-6.73, 6.92, 19.79], [-9.26, 6.93, 19.77], [-8.0, 4.79, 19.94], [-8.01, 9.93, 19.95], [-8.0, 6.23, 20.4], [-10.65, 8.21, 20.88], [-7.99, 3.03, 21.02], [-7.99, 10.18, 21.44], [-8.03, 6.45, 21.89], [-8.01, 1.17, 21.9], [-9.23, 9.45, 22.06], [-6.7, 9.51, 22.01], [-9.38, 3.82, 22.61], [-6.59, 3.87, 22.57], [-10.65, 1.68, 22.66], [-0.03, 6.94, 22.48], [-0.0, 3.11, 23.21], [-7.97, 5.26, 23.61], [-10.59, 10.29, 23.53], [-10.65, 7.04, 23.99], [-0.02, 3.18, 24.71], [-0.07, 8.5, 24.55], [-6.55, 6.42, 24.67], [-9.39, 6.4, 24.56], [-10.57, 9.25, 45.09], [-7.7, 6.7, 44.96], [-10.14, 0.93, 44.87], [-9.83, 6.35, 44.68], [-8.76, 6.89, 44.36], [-10.62, 10.31, 44.46], [-8.75, 7.66, 43.33], [-0.52, 10.3, 43.31], [-6.09, 7.66, 43.06], [-0.71, 7.73, 43.04], [-3.43, 8.24, 43.06], [-1.34, 5.11, 43.0], [-3.41, 8.79, 41.93], [-1.87, 5.08, 41.86], [-2.05, 3.99, 41.29], [-2.33, 9.0, 41.36], [-2.2, 6.15, 41.31], [-4.48, 9.11, 41.37], [-1.84, 1.23, 40.94], [-10.14, 8.76, 40.86], [-10.12, 6.6, 40.85], [-10.34, 1.21, 40.82], [-9.8, 7.69, 40.33], [-0.8, 0.89, 40.35], [-9.14, 7.69, 39.26], [-0.86, 0.24, 39.28], [-3.43, 5.1, 39.08], [-3.44, 10.32, 39.08], [-3.06, 7.72, 38.91], [-0.68, 4.72, 38.88], [-2.41, 7.7, 37.81], [-0.81, 4.08, 37.8], [-2.01, 8.77, 37.31], [-1.94, 3.9, 37.3], [-10.44, 3.6, 37.23], [-2.17, 6.61, 37.25], [-10.14, 9.21, 36.88], [-7.79, 6.21, 36.89], [-9.98, 0.93, 36.82], [-9.93, 6.5, 36.83], [-8.8, 6.68, 36.33], [-10.38, 10.3, 36.31], [-8.68, 7.33, 35.25], [-0.38, 10.33, 35.23], [-6.1, 7.7, 35.06], [-0.77, 7.7, 35.06], [-3.53, 8.07, 34.86], [-1.14, 5.08, 34.88], [-3.4, 8.72, 33.78], [-1.8, 5.1, 33.8], [-2.2, 4.03, 33.29], [-2.26, 8.88, 33.28], [-2.04, 6.19, 33.24], [-4.42, 9.19, 33.21], [-1.75, 1.35, 32.88], [-10.04, 8.8, 32.87], [-10.21, 6.65, 32.81], [-10.27, 1.07, 32.82], [-9.8, 7.72, 32.31], [-0.74, 0.88, 32.31], [-9.14, 7.69, 31.22], [-0.86, 0.24, 31.24], [-3.43, 5.1, 31.04], [-3.44, 10.32, 31.04], [-3.24, 7.74, 30.79], [-0.74, 4.69, 30.93], [-2.54, 7.71, 29.74], [-0.77, 4.04, 29.86], [-2.34, 8.77, 29.11], [-1.87, 3.74, 29.36], [-10.36, 3.71, 29.31], [-2.05, 6.64, 29.37], [-10.2, 9.29, 28.94], [-7.83, 6.37, 28.79], [-10.01, 0.99, 28.86], [-9.99, 6.49, 28.84], [-8.91, 6.76, 28.29], [-10.39, 10.37, 28.35], [-8.9, 7.44, 27.23], [-0.31, 10.38, 27.24], [-6.34, 7.64, 26.94], [-0.87, 7.78, 27.01], [-2.71, 9.42, 25.87], [-1.18, 5.11, 27.07], [-2.72, 0.01, 25.21], [-2.32, 5.24, 26.57], [-2.75, 4.33, 25.82], [-1.65, 0.61, 24.85], [-3.0, 6.23, 26.84], [-3.81, 0.59, 24.93], [-5.24, 4.03, 45.09], [-2.37, 1.48, 44.96], [-4.81, 6.16, 44.87], [-4.5, 1.13, 44.68], [-3.43, 1.66, 44.36], [-5.29, 5.09, 44.46], [-3.42, 2.44, 43.33], [-5.85, 5.08, 43.31], [-0.76, 2.43, 43.06], [-6.04, 2.51, 43.04], [-8.76, 3.01, 43.06], [-6.67, 10.33, 43.0], [-8.74, 3.57, 41.93], [-7.2, 10.3, 41.86], [-7.38, 9.22, 41.29], [-7.66, 3.78, 41.36], [-7.53, 0.93, 41.31], [-9.81, 3.89, 41.37], [-7.17, 6.45, 40.94], [-4.81, 3.54, 40.86], [-4.79, 1.38, 40.85], [-5.01, 6.43, 40.82], [-4.47, 2.47, 40.33], [-6.13, 6.12, 40.35], [-3.81, 2.47, 39.26], [-6.19, 5.46, 39.28], [-8.76, 10.32, 39.08], [-8.77, 5.1, 39.08], [-8.39, 2.5, 38.91], [-6.01, 9.95, 38.88], [-7.74, 2.48, 37.81], [-6.14, 9.3, 37.8], [-7.34, 3.55, 37.31], [-7.27, 9.13, 37.3], [-5.12, 8.82, 37.23], [-7.5, 1.38, 37.25], [-4.82, 3.99, 36.88], [-2.46, 0.99, 36.89], [-4.65, 6.15, 36.82], [-4.6, 1.27, 36.83], [-3.47, 1.46, 36.33], [-5.06, 5.08, 36.31], [-3.35, 2.1, 35.25], [-5.71, 5.11, 35.23], [-0.77, 2.48, 35.06], [-6.1, 2.48, 35.06], [-8.86, 2.85, 34.86], [-6.47, 10.3, 34.88], [-8.73, 3.49, 33.78], [-7.13, 10.33, 33.8], [-7.53, 9.26, 33.29], [-7.59, 3.66, 33.28], [-7.37, 0.97, 33.24], [-9.75, 3.97, 33.21], [-7.08, 6.58, 32.88], [-4.71, 3.58, 32.87], [-4.88, 1.43, 32.81], [-4.94, 6.29, 32.82], [-4.47, 2.49, 32.31], [-6.07, 6.11, 32.31], [-3.81, 2.47, 31.22], [-6.19, 5.46, 31.24], [-8.76, 10.32, 31.04], [-8.77, 5.1, 31.04], [-8.21, 2.43, 30.73], [-6.03, 9.83, 30.73], [-7.59, 2.5, 29.63], [-6.16, 9.3, 29.6], [-7.4, 3.63, 29.13], [-7.31, 9.05, 29.17], [-5.16, 9.01, 28.92], [-7.2, 1.46, 29.08], [-4.63, 4.11, 28.78], [-2.3, 1.1, 28.96], [-4.95, 6.26, 28.84], [-4.44, 1.16, 28.7], [-3.3, 1.42, 28.29], [-5.11, 5.16, 28.29], [-3.17, 2.01, 27.19], [-5.76, 5.09, 27.21], [-0.6, 2.62, 27.01], [-5.81, 2.5, 26.81], [-8.57, 2.45, 26.74], [-7.2, 10.16, 26.47], [-8.55, 3.63, 26.29], [-7.74, 0.13, 25.43], [-8.95, 10.37, 25.23], [-7.69, 3.87, 25.37], [-7.05, 0.8, 24.61], [-9.28, 4.49, 26.74]], "relaxed_positions_A": [[-4.07, 1.24, 6.91], [-1.26, 1.23, 6.9], [-5.32, 9.51, 6.97], [-5.33, 4.18, 6.75], [-5.33, 0.57, 7.45], [-2.66, 2.31, 7.96], [-5.33, 7.88, 8.13], [-5.33, 4.44, 8.19], [-5.33, 0.65, 8.99], [-5.33, 5.96, 8.62], [-1.29, 3.84, 8.92], [-4.03, 3.84, 8.91], [-1.4, 8.65, 9.53], [-3.93, 8.66, 9.53], [-2.67, 6.53, 9.58], [-2.67, 1.14, 9.69], [-2.66, 7.94, 10.11], [-5.33, 9.95, 10.67], [-2.66, 4.65, 10.48], [-2.66, 1.43, 11.16], [-2.67, 8.18, 11.59], [-2.67, 2.89, 11.57], [-3.93, 0.75, 11.79], [-1.4, 0.75, 11.78], [-4.05, 5.57, 12.03], [-1.28, 5.57, 12.03], [-5.33, 3.45, 12.18], [-5.33, 8.59, 12.25], [-5.33, 4.89, 12.64], [-2.66, 6.86, 13.19], [-5.33, 1.64, 13.19], [-5.33, 8.83, 13.74], [-5.33, 5.13, 14.14], [-5.33, 10.27, 14.21], [-1.27, 8.14, 14.33], [-4.06, 8.14, 14.33], [-1.39, 2.56, 14.63], [-3.94, 2.56, 14.63], [-2.66, 0.43, 14.75], [-2.66, 5.57, 14.83], [-2.66, 1.87, 15.22], [-5.33, 3.84, 15.77], [-2.66, 9.06, 15.77], [-2.66, 5.81, 16.32], [-2.66, 2.11, 16.72], [-2.66, 7.25, 16.79], [-3.94, 5.12, 16.91], [-1.39, 5.12, 16.91], [-4.06, 9.98, 17.21], [-1.27, 9.98, 17.21], [-5.33, 7.86, 17.33], [-5.33, 2.55, 17.4], [-5.33, 9.29, 17.8], [-2.66, 0.82, 18.35], [-5.33, 6.04, 18.35], [-5.33, 2.79, 18.9], [-5.33, 9.55, 19.3], [-5.33, 4.23, 19.37], [-1.27, 2.09, 19.5], [-4.05, 2.1, 19.5], [-1.4, 6.93, 19.78], [-3.92, 6.93, 19.77], [-2.65, 4.78, 19.94], [-2.66, 9.94, 19.97], [-2.66, 6.23, 20.39], [-5.31, 8.22, 20.86], [-2.65, 3.0, 21.0], [-2.65, 10.17, 21.46], [-2.68, 6.47, 21.87], [-2.65, 1.16, 21.95], [-3.91, 9.46, 22.06], [-1.38, 9.47, 22.05], [-4.03, 3.89, 22.49], [-1.28, 3.8, 22.6], [-5.3, 1.75, 22.5], [-5.46, 6.98, 22.47], [-5.28, 3.16, 23.1], [-2.68, 5.25, 23.59], [-5.33, 10.37, 23.42], [-5.34, 7.13, 23.97], [-5.19, 3.22, 24.59], [-5.5, 8.59, 24.52], [-1.18, 6.33, 24.61], [-4.0, 6.6, 24.46], [-9.4, 1.24, 6.91], [-6.59, 1.23, 6.9], [-10.65, 9.51, 6.97], [-0.0, 4.18, 6.75], [-10.66, 0.57, 7.45], [-7.99, 2.31, 7.96], [-10.65, 7.88, 8.13], [-10.66, 4.44, 8.19], [-0.0, 0.65, 8.99], [-0.0, 5.96, 8.62], [-6.62, 3.84, 8.92], [-9.36, 3.84, 8.91], [-6.73, 8.65, 9.53], [-9.26, 8.66, 9.53], [-8.0, 6.53, 9.58], [-8.0, 1.14, 9.69], [-7.99, 7.94, 10.11], [-10.66, 9.95, 10.67], [-7.99, 4.65, 10.48], [-7.99, 1.43, 11.16], [-7.99, 8.18, 11.59], [-8.0, 2.89, 11.57], [-9.26, 0.75, 11.79], [-6.73, 0.75, 11.78], [-9.38, 5.57, 12.03], [-6.61, 5.57, 12.03], [-0.0, 3.45, 12.18], [0.0, 8.59, 12.25], [0.0, 4.89, 12.64], [-7.99, 6.86, 13.19], [0.0, 1.64, 13.19], [0.0, 8.83, 13.74], [0.0, 5.13, 14.14], [0.0, 10.27, 14.21], [-6.6, 8.14, 14.33], [-9.39, 8.14, 14.33], [-6.72, 2.56, 14.63], [-9.27, 2.56, 14.63], [-7.99, 0.43, 14.75], [-7.99, 5.57, 14.83], [-7.99, 1.87, 15.22], [0.0, 3.84, 15.77], [-7.99, 9.06, 15.77], [-7.99, 5.81, 16.32], [-7.99, 2.11, 16.72], [-7.99, 7.25, 16.79], [-9.27, 5.12, 16.91], [-6.72, 5.12, 16.91], [-9.39, 9.98, 17.21], [-6.6, 9.98, 17.21], [0.0, 7.86, 17.33], [0.0, 2.55, 17.4], [0.0, 9.29, 17.8], [-7.99, 0.82, 18.35], [0.0, 6.04, 18.35], [0.0, 2.79, 18.9], [-0.0, 9.54, 19.3], [-10.66, 4.23, 19.37], [-6.61, 2.1, 19.5], [-9.38, 2.1, 19.5], [-6.73, 6.92, 19.79], [-9.26, 6.92, 19.77], [-8.0, 4.77, 19.94], [-8.02, 9.94, 19.95], [-8.0, 6.22, 20.39], [-10.65, 8.21, 20.88], [-8.0, 3.01, 21.02], [-8.0, 10.18, 21.44], [-8.03, 6.44, 21.88], [-8.01, 1.16, 21.93], [-9.24, 9.45, 22.06], [-6.71, 9.49, 22.01], [-9.37, 3.81, 22.61], [-6.59, 3.86, 22.55], [-10.63, 1.67, 22.64], [-0.03, 6.93, 22.47], [0.01, 3.11, 23.2], [-7.95, 5.25, 23.61], [-10.62, 10.29, 23.51], [-10.63, 7.04, 23.98], [-0.01, 3.16, 24.7], [-0.07, 8.5, 24.53], [-6.49, 6.36, 24.67], [-9.35, 6.43, 24.54], [-10.57, 9.24, 45.03], [-7.71, 6.69, 44.9], [-10.15, 0.92, 44.81], [-9.83, 6.33, 44.62], [-8.77, 6.87, 44.29], [-10.62, 10.3, 44.4], [-8.76, 7.64, 43.26], [-0.52, 10.29, 43.25], [-6.09, 7.64, 43.0], [-0.71, 7.71, 42.98], [-3.43, 8.22, 43.0], [-1.34, 5.09, 42.94], [-3.42, 8.77, 41.87], [-1.87, 5.07, 41.8], [-2.05, 3.98, 41.23], [-2.33, 8.98, 41.3], [-2.2, 6.13, 41.25], [-4.49, 9.09, 41.31], [-1.85, 1.21, 40.88], [-10.14, 8.75, 40.8], [-10.12, 6.59, 40.79], [-10.35, 1.19, 40.76], [-9.8, 7.68, 40.26], [-0.8, 0.88, 40.29], [-9.14, 7.68, 39.19], [-0.86, 0.23, 39.22], [-3.44, 5.08, 39.02], [-3.44, 10.3, 39.02], [-3.07, 7.71, 38.84], [-0.69, 4.71, 38.82], [-2.42, 7.68, 37.75], [-0.81, 4.06, 37.74], [-2.01, 8.76, 37.24], [-1.95, 3.89, 37.24], [-10.45, 3.58, 37.17], [-2.17, 6.59, 37.19], [-10.15, 9.2, 36.82], [-7.79, 6.2, 36.83], [-9.98, 0.91, 36.76], [-9.94, 6.48, 36.77], [-8.81, 6.66, 36.26], [-10.39, 10.29, 36.25], [-8.68, 7.31, 35.19], [-0.39, 10.32, 35.17], [-6.11, 7.69, 35.0], [-0.77, 7.69, 35.0], [-3.53, 8.06, 34.8], [-1.14, 5.06, 34.82], [-3.41, 8.7, 33.72], [-1.8, 5.09, 33.73], [-2.2, 4.02, 33.23], [-2.26, 8.87, 33.22], [-2.04, 6.18, 33.18], [-4.42, 9.18, 33.15], [-1.75, 1.34, 32.82], [-10.04, 8.79, 32.81], [-10.21, 6.63, 32.74], [-10.27, 1.05, 32.76], [-9.8, 7.7, 32.24], [-0.74, 0.87, 32.25], [-9.14, 7.68, 31.16], [-0.86, 0.23, 31.18], [-3.44, 5.08, 30.98], [-3.44, 10.3, 30.98], [-3.22, 7.72, 30.76], [-0.74, 4.67, 30.9], [-2.52, 7.7, 29.71], [-0.78, 4.01, 29.83], [-2.33, 8.76, 29.07], [-1.87, 3.7, 29.33], [-10.37, 3.67, 29.28], [-2.02, 6.63, 29.32], [-10.19, 9.25, 28.92], [-7.83, 6.35, 28.76], [-10.01, 0.96, 28.82], [-9.99, 6.43, 28.78], [-8.91, 6.73, 28.25], [-10.39, 10.33, 28.32], [-8.89, 7.42, 27.2], [-0.32, 10.32, 27.21], [-6.33, 7.64, 26.93], [-0.87, 7.74, 26.99], [-2.72, 9.38, 25.82], [-1.23, 5.07, 27.08], [-2.71, -0.01, 25.19], [-2.36, 5.21, 26.56], [-2.77, 4.33, 25.75], [-1.63, 0.58, 24.88], [-3.03, 6.21, 26.83], [-3.78, 0.58, 24.88], [-5.24, 4.02, 45.03], [-2.38, 1.46, 44.9], [-4.82, 6.14, 44.81], [-4.5, 1.11, 44.62], [-3.44, 1.65, 44.29], [-5.29, 5.07, 44.4], [-3.43, 2.42, 43.26], [-5.85, 5.06, 43.25], [-0.76, 2.42, 43.0], [-6.04, 2.49, 42.98], [-8.76, 3.0, 43.0], [-6.67, 10.32, 42.94], [-8.74, 3.55, 41.87], [-7.2, 10.29, 41.8], [-7.38, 9.2, 41.23], [-7.66, 3.76, 41.3], [-7.53, 0.91, 41.25], [-9.82, 3.87, 41.31], [-7.18, 6.43, 40.88], [-4.81, 3.53, 40.8], [-4.79, 1.36, 40.79], [-5.02, 6.41, 40.76], [-4.47, 2.45, 40.26], [-6.13, 6.1, 40.29], [-3.81, 2.45, 39.19], [-6.19, 5.45, 39.22], [-8.77, 10.3, 39.02], [-8.77, 5.08, 39.02], [-8.39, 2.49, 38.84], [-6.01, 9.93, 38.82], [-7.75, 2.46, 37.75], [-6.14, 9.29, 37.74], [-7.34, 3.53, 37.24], [-7.28, 9.11, 37.24], [-5.12, 8.81, 37.17], [-7.5, 1.37, 37.19], [-4.82, 3.98, 36.82], [-2.46, 0.97, 36.83], [-4.65, 6.14, 36.76], [-4.61, 1.26, 36.77], [-3.48, 1.44, 36.26], [-5.06, 5.07, 36.25], [-3.35, 2.09, 35.19], [-5.72, 5.09, 35.17], [-0.78, 2.46, 35.0], [-6.1, 2.46, 35.0], [-8.86, 2.84, 34.8], [-6.47, 10.29, 34.82], [-8.74, 3.48, 33.72], [-7.13, 10.31, 33.73], [-7.53, 9.24, 33.23], [-7.59, 3.64, 33.22], [-7.37, 0.95, 33.18], [-9.75, 3.95, 33.15], [-7.08, 6.56, 32.82], [-4.71, 3.57, 32.81], [-4.88, 1.41, 32.74], [-4.94, 6.28, 32.76], [-4.47, 2.48, 32.24], [-6.07, 6.09, 32.25], [-3.81, 2.45, 31.16], [-6.19, 5.45, 31.18], [-8.77, 10.3, 30.98], [-8.77, 5.08, 30.98], [-8.21, 2.42, 30.7], [-6.05, 9.81, 30.72], [-7.6, 2.48, 29.6], [-6.15, 9.28, 29.58], [-7.38, 3.6, 29.08], [-7.29, 9.02, 29.13], [-5.13, 9.0, 28.92], [-7.21, 1.44, 29.05], [-4.6, 4.11, 28.73], [-2.3, 1.08, 28.89], [-4.93, 6.25, 28.82], [-4.45, 1.15, 28.68], [-3.31, 1.4, 28.25], [-5.1, 5.15, 28.25], [-3.19, 2.0, 27.14], [-5.76, 5.08, 27.19], [-0.62, 2.58, 27.0], [-5.83, 2.51, 26.79], [-8.59, 2.45, 26.73], [-7.25, 10.14, 26.5], [-8.58, 3.63, 26.28], [-7.73, 0.14, 25.45], [-8.92, 10.41, 25.16], [-7.71, 3.86, 25.37], [-6.97, 0.84, 24.69], [-9.32, 4.49, 26.7]], "largest_force_eV_per_A": 0.2}, "notes_on_the_results": {"warnings": ["The joined cell has rearranged, moving an atom of O in SrN₂O₆ by 2.3 Å, and another search could end elsewhere.", "Alone, the slab of InPO₄ has rearranged, moving an atom of O by 1.4 Å. Its bare levels are that slab's, and the work is measured against it."]}, "run_times": ["structure search with the learned potential PET-MAD and D3 (348 atoms): 1,941 s on 16 vCPUs (AMD EPYC).", "r²SCAN+rVV10 potentials and edges of a bulk crystal in our DFT code, 2 runs (12 to 36 atoms): 6 to 8 s each on 16 vCPUs (AMD EPYC).", "HSE06 band edges of a bulk crystal in our DFT code (12 atoms): 18 s on 16 vCPUs (AMD EPYC).", "HSE06 band edges of a bulk crystal in our DFT code (36 atoms): 16 s on 60 vCPUs (AMD EPYC).", "r²SCAN+rVV10 relaxation of a slab in our DFT code, 3 runs (168 to 348 atoms): 200 to 3,673 s each on 16 vCPUs (Intel Xeon).", "r²SCAN+rVV10 single point of a slab in our DFT code, 3 runs (168 to 348 atoms): 91 to 439 s each on 16 vCPUs (Intel Xeon)."]}